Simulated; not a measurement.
{"property": "local vibrational modes of a defect", "host": "zinc-blende GaP", "formula": "GaP", "defect": "N on a site of P paired with Si on a site of Ga", "symbol": "N_P–Si_Ga", "charge": "-1", "space_group_of_the_host": "F-43m", "series": ["Local modes of N on a site of P paired with another defect, in zinc-blende GaP", "Local modes of N_P–Si_Ga in zinc-blende GaP, by charge", "Local modes of N_P–Si_Ga(-1) across hosts"], "method": "Every value is calculated by DFT, and not measured, in the plane-wave PAW program VASP 6.6.1, and is in the meta-GGA r²SCAN unless it's under another method's name. The cell has 64 sites, on the lattice of r²SCAN in our DFT code, with a shifted 2×2×2 k-mesh, a cutoff of 500 eV and the PAW files Ga_d_GW, N_GW_new, P_GW and Si. Its charge has a uniform background, and its forces no correction for that. Each run began with a rough one in PBEsol, from neutral atoms, whose mismatch in charge can set off a BRMIX warning there. The form and spin that it starts from were the lowest at this charge in HSE06, in a search of many sites, shapes and spins in our DFT code, on an earlier build, in which this charge is stable for some Fermi levels. That leaves out states whose carrier spreads into the host's bands. Such a search misses a lower form in about 4% of cases. r²SCAN relaxed that start, and moved each light atom (Si#2 and N#1) by ±0.02 Å along three axes. The other force constants began as the perfect supercell's in r²SCAN, with guessed springs for new bonds. Those that a local mode needs were then calculated, by further moves along it, until at least 95% of it lay along calculated moves. That analysis is by our own code. To compare methods, r²SCAN, the screened hybrid HSE06 and the GGAs PBEsol and RPBE were each set to relax the defect in a cell of 64 sites with one k-point, and to move it there along the highest of those modes, up to three (only the highest of a degenerate set), allowing for a small change in their shape. All keep that one lattice. Each method's own would change its values. There is no dispersion term, spin–orbit coupling, temperature or zero-point expansion of the lattice.", "lab_check": "For modes of heavier atoms, r²SCAN passed a check against 45 measured lines in semiconductors, with none in an oxide. It found no mode for one. Its harmonic values of the rest were 2.0% off on average and 9% at worst, and its changes between defects in one host were 8% off, with the right sign in 269 of the 270 that were over 3%. HSE06 was about 2% off, and PBEsol and RPBE 3 to 4% too low. Over both H and heavier atoms, 45 isotope shifts were 4.6% off. Most of the measured lines were read in abstracts, reviews and tables, and no mode in a gap of the host's bands was among them.", "known_error": "No larger cell was tried in this host. In silicon, a cell of this size with this k-mesh mostly gave wavenumbers up to 3% lower than one of 216 sites, and another structure for H beside Pt or Ag. Harder PAW files at 950 eV changed 115 defects' modes by 0.5% on average and 7% at most. Moving every atom changed three defects' by at most 0.2%. A mode near a band's edge can count as local in one cell and not in another, and one can be missed if it's weakly localised, above all in a gap, or if it lies mostly on a displaced neighbour. Under 1,000 cm⁻¹ HSE06's values, which come from its forces, are now and then rough. ", "definitions": "A local mode here lies outside the perfect crystal's phonon bands (over 1% above their top, or in a gap and 2.5% clear of them), and has at least 30% of its kinetic energy on the light atoms and their neighbours. The defect's other atoms may have modes of their own, which are given apart, and only where they were calculated and lie over 2% above the bands. The point group is that of the atoms within about 3 Å of the defect, to 0.05 Å. Modes that it makes degenerate are given as one, at their mean, since the cell's shape and its k-points can split them, and can lower the point group too. Wavenumbers are harmonic unless they're called anharmonic, and are for each element's commonest isotope. Whether a mode shows in infrared absorption or Raman scattering isn't calculated. A light atom's force constants and own wavenumbers are with every other atom held, along its three principal axes, and aren't lines of a spectrum. Its quartiles are those of the wavenumbers among which its kinetic energy along that axis is shared once all atoms move. Inside the host's bands these are rough, since they rest mostly on the perfect crystal's force constants, and are no sharp lines. A small v is a vacancy.", "structure_in_r²SCAN": {"shape": "One N lies 0.60 Å from a 4-fold site of P, with 1 Si at 1.73 Å and 2 Ga at 1.96 Å. One Si lies between the sites, with 1 N at 1.73 Å, 2 P at 2.43 Å and 1 Ga at 2.48 Å. A 4-fold site of Ga is empty, 2.31 Å from the N and 1.20 Å from the Si. Those two atoms are 1.73 Å apart.", "point_group": "Cs", "atoms_Å": {"N#1": "0.000 0.000 0.000", "Si#2": "0.202 -0.201 1.702", "Ga#3": "-1.426 -0.971 -0.925", "Ga#4": "0.971 1.426 -0.925", "P#5": "-0.326 -2.199 2.980", "P#6": "2.200 0.326 2.979", "Ga#7": "-1.529 1.530 2.089", "P#8": "5.076 0.289 5.848", "P#9": "-0.290 -5.077 5.849", "Ga#10": "3.717 1.672 1.745", "P#11": "-2.887 2.889 0.517"}, "largest_force_left_eV/Å": 0.007}, "electrons_in_r²SCAN": {"net_spin_μB": 0, "least_gap_within_one_spin_at_the_k_point_eV": 1.46, "energies_of_other_net_spins_above_it_unrelaxed_with_64_sites_and_one_k_point_eV": {"2 μB": 1.81}}, "top_of_the_host's_phonon_bands_in_r²SCAN": "398 cm⁻¹, from the force constants of a perfect cell of 216 sites. Those lack the long-range field of the longest longitudinal optical waves, which may lie higher, or in a gap. Without that field a gap among the optical bands can also close, and a mode in it then isn't listed.", "local_modes": [{"r²SCAN_wavenumber_cm⁻¹": 817, "degeneracy": 1, "lies": "105% above the host's phonon bands", "motion": "It's shared by N#1 and Si#2.", "shares_of_its_kinetic_energy": {"N#1": 0.76, "Si#2": 0.23}, "moves_for_a_longest_of_1": {"N#1": "-0.11 0.11 -0.99", "Si#2": "0.03 -0.03 0.39"}, "changes_of_bonds_with_those_moves": {"N#1–Si#2": 1.39, "Si#2–P#5": -0.22, "Si#2–P#6": -0.22, "N#1–Ga#4": -0.51, "N#1–Ga#3": -0.51}, "direction_of_N#1's_move": "9° from a ⟨100⟩ direction", "isotopes_in_r²SCAN": [{"change": "³⁰Si in place of ²⁸Si at Si#2", "wavenumber_cm⁻¹": 811, "shift_cm⁻¹": -6.3}, {"change": "¹⁵N in place of ¹⁴N at N#1", "wavenumber_cm⁻¹": 796, "shift_cm⁻¹": -20.9}], "by_method_with_64_sites_and_one_k_point_cm⁻¹": {"r²SCAN": 816, "HSE06": 829, "PBEsol": 789, "RPBE": 791}, "methods'_range_as_%_of_their_mean": 5.0}, {"r²SCAN_wavenumber_cm⁻¹": 580, "degeneracy": 1, "lies": "46% above the host's phonon bands", "shares_of_its_kinetic_energy": {"N#1": 0.91, "Ga#3": 0.03, "Ga#4": 0.03}, "moves_for_a_longest_of_1": {"N#1": "0.71 0.71 0.00", "Si#2": "-0.07 -0.07 0.00", "Ga#3": "-0.06 -0.05 -0.03", "Ga#4": "-0.05 -0.06 0.03"}, "changes_of_bonds_with_those_moves": {"N#1–Ga#4": -0.95, "N#1–Ga#3": 0.95}, "direction_of_N#1's_move": "0° from a ⟨110⟩ direction", "isotopes_in_r²SCAN": [{"change": "¹⁵N in place of ¹⁴N at N#1", "wavenumber_cm⁻¹": 563, "shift_cm⁻¹": -17.7}], "by_method_with_64_sites_and_one_k_point_cm⁻¹": {"r²SCAN": 580, "HSE06": 591, "PBEsol": 568, "RPBE": 560}, "methods'_range_as_%_of_their_mean": 5.3}, {"r²SCAN_wavenumber_cm⁻¹": 319, "degeneracy": 1, "lies": "in the gap between the host's phonon bands, from 255 to 329 cm⁻¹", "shares_of_its_kinetic_energy": {"Si#2": 0.15, "P#11": 0.1, "P#8": 0.07, "P#9": 0.06, "N#1": 0.06, "Ga#7": 0.04, "P#5": 0.03}, "moves_for_a_longest_of_1": {"N#1": "-0.54 0.54 -0.38", "Si#2": "0.44 -0.49 -0.76", "Ga#3": "0.08 0.05 0.15", "Ga#4": "-0.03 -0.06 0.15", "P#5": "0.15 -0.21 -0.32", "P#6": "0.20 -0.14 -0.20", "Ga#7": "-0.22 0.21 -0.08", "P#8": "0.54 0.03 0.39", "P#9": "-0.05 -0.47 0.35", "Ga#10": "0.04 0.03 0.00", "P#11": "0.51 -0.50 0.30"}, "changes_of_bonds_with_those_moves": {"N#1–Si#2": -0.13, "Si#2–P#6": 0.17, "Si#2–Ga#7": 1.05, "N#1–Ga#4": -0.44, "N#1–Ga#3": -0.46}, "isotopes_in_r²SCAN": [{"change": "³⁰Si in place of ²⁸Si at Si#2", "wavenumber_cm⁻¹": 317, "shift_cm⁻¹": -1.6}, {"change": "¹⁵N in place of ¹⁴N at N#1", "wavenumber_cm⁻¹": 318, "shift_cm⁻¹": -0.6}], "by_method_with_64_sites_and_one_k_point_cm⁻¹": {"r²SCAN": 320, "HSE06": 325, "PBEsol": 306, "RPBE": 313}, "methods'_range_as_%_of_their_mean": 5.8}, {"r²SCAN_wavenumber_cm⁻¹": 317, "degeneracy": 1, "lies": "in the gap between the host's phonon bands, from 255 to 329 cm⁻¹", "shares_of_its_kinetic_energy": {"P#6": 0.23, "P#5": 0.19, "Si#2": 0.18, "P#9": 0.05, "P#8": 0.03}, "moves_for_a_longest_of_1": {"N#1": "-0.03 -0.06 -0.03", "Si#2": "-0.72 -0.57 -0.01", "Ga#3": "0.07 0.10 -0.02", "Ga#4": "0.09 0.07 0.01", "P#5": "-0.18 0.11 -0.87", "P#6": "0.07 0.08 0.99", "Ga#7": "0.05 -0.01 -0.01", "P#8": "0.29 -0.04 0.21", "P#9": "-0.05 0.38 -0.26", "Ga#10": "0.08 0.06 -0.10", "P#11": "-0.08 -0.02 0.04"}, "changes_of_bonds_with_those_moves": {"Si#2–P#5": -1.12, "Si#2–P#6": 1.32, "Si#2–Ga#7": -0.15, "N#1–Ga#4": 0.15, "N#1–Ga#3": -0.15}, "isotopes_in_r²SCAN": [{"change": "³⁰Si in place of ²⁸Si at Si#2", "wavenumber_cm⁻¹": 315, "shift_cm⁻¹": -2.1}]}, {"r²SCAN_wavenumber_cm⁻¹": 317, "degeneracy": 1, "lies": "in the gap between the host's phonon bands, from 255 to 329 cm⁻¹", "motion": "It's mostly a motion of other atoms, with under a tenth of its kinetic energy on Si#2 and N#1.", "shares_of_its_kinetic_energy": {"P#6": 0.19, "P#5": 0.15, "Si#2": 0.07, "Ga#7": 0.02}, "moves_for_a_longest_of_1": {"N#1": "0.01 0.00 -0.23", "Si#2": "-0.31 0.52 -0.23", "Ga#3": "-0.06 -0.02 0.01", "P#5": "-0.72 0.03 0.51", "P#6": "-0.13 0.98 0.16", "Ga#7": "0.16 -0.17 -0.06", "P#8": "0.04 0.04 0.03", "P#9": "-0.01 -0.12 0.12", "Ga#10": "-0.07 -0.13 0.05", "P#11": "-0.16 0.23 0.05"}, "changes_of_bonds_with_those_moves": {"Si#2–P#5": 0.88, "Si#2–P#6": 0.45, "Si#2–Ga#7": -0.78, "N#1–Ga#4": -0.12}, "isotopes_in_r²SCAN": [{"change": "³⁰Si in place of ²⁸Si at Si#2", "wavenumber_cm⁻¹": 316, "shift_cm⁻¹": -0.9}]}, {"r²SCAN_wavenumber_cm⁻¹": 313, "degeneracy": 1, "lies": "in the gap between the host's phonon bands, from 255 to 329 cm⁻¹", "motion": "It's mostly a motion of other atoms, with under a tenth of its kinetic energy on Si#2 and N#1.", "shares_of_its_kinetic_energy": {"P#5": 0.18, "P#6": 0.13, "P#9": 0.13, "P#8": 0.1}, "moves_for_a_longest_of_1": {"Si#2": "0.01 0.10 -0.01", "P#5": "-0.96 0.27 -0.11", "P#6": "0.27 -0.79 0.15", "P#8": "-0.51 0.04 -0.51", "P#9": "0.04 -0.61 0.56", "Ga#10": "0.06 0.10 -0.07", "P#11": "-0.21 -0.21 0.02"}, "changes_of_bonds_with_those_moves": {"Si#2–P#6": 0.1}}, {"r²SCAN_wavenumber_cm⁻¹": 270, "degeneracy": 1, "lies": "in the gap between the host's phonon bands, from 255 to 329 cm⁻¹", "shares_of_its_kinetic_energy": {"Si#2": 0.21, "P#6": 0.16, "P#5": 0.13, "Ga#10": 0.06}, "moves_for_a_longest_of_1": {"N#1": "0.07 0.05 0.00", "Si#2": "0.74 0.68 0.00", "Ga#3": "-0.12 0.05 -0.12", "Ga#4": "0.05 -0.12 0.11", "P#5": "0.19 0.60 -0.39", "P#6": "0.65 0.18 0.45", "Ga#7": "-0.14 -0.11 0.01", "P#8": "-0.02 -0.06 -0.02", "P#9": "-0.05 -0.01 0.02", "Ga#10": "-0.27 -0.21 0.05"}, "changes_of_bonds_with_those_moves": {"N#1–Ga#4": -0.18, "N#1–Ga#3": 0.2}, "direction_of_Si#2's_move": "2° from a ⟨110⟩ direction", "isotopes_in_r²SCAN": [{"change": "³⁰Si in place of ²⁸Si at Si#2", "wavenumber_cm⁻¹": 267, "shift_cm⁻¹": -2.1}]}, {"r²SCAN_wavenumber_cm⁻¹": 266, "degeneracy": 1, "lies": "in the gap between the host's phonon bands, from 255 to 329 cm⁻¹", "shares_of_its_kinetic_energy": {"P#5": 0.22, "P#6": 0.19, "Si#2": 0.14, "Ga#7": 0.1, "Ga#4": 0.03, "Ga#3": 0.03}, "moves_for_a_longest_of_1": {"N#1": "0.27 -0.27 -0.04", "Si#2": "0.58 -0.64 -0.04", "Ga#3": "-0.17 -0.11 -0.10", "Ga#4": "0.11 0.18 -0.11", "P#5": "-0.02 -0.74 0.68", "P#6": "0.67 0.01 0.63", "Ga#7": "-0.28 0.29 0.20", "Ga#10": "-0.15 0.02 0.01", "P#11": "-0.12 0.12 -0.09"}, "changes_of_bonds_with_those_moves": {"Si#2–P#5": 0.58, "Si#2–P#6": 0.57, "Si#2–Ga#7": 1.28, "N#1–Ga#4": 0.29, "N#1–Ga#3": 0.27}, "isotopes_in_r²SCAN": [{"change": "³⁰Si in place of ²⁸Si at Si#2", "wavenumber_cm⁻¹": 265, "shift_cm⁻¹": -1.4}]}], "light_atoms_in_r²SCAN": [{"atom": "Si#2", "neighbours_Å": {"N#1": 1.725, "P#5": 2.429, "P#6": 2.43, "Ga#7": 2.478}, "principal_axes": [{"axis": "0.09 -0.09 0.99", "force_constant_eV/Å²": 22.8, "own_wavenumber_cm⁻¹": 471, "quartiles_cm⁻¹": [220, 350, 400]}, {"axis": "0.71 0.71 0.00", "force_constant_eV/Å²": 9.79, "own_wavenumber_cm⁻¹": 308, "quartiles_cm⁻¹": [270, 320, 340]}, {"axis": "0.70 -0.70 -0.13", "force_constant_eV/Å²": 8.73, "own_wavenumber_cm⁻¹": 291, "quartiles_cm⁻¹": [230, 320, 350]}]}, {"atom": "N#1", "neighbours_Å": {"Si#2": 1.725, "Ga#4": 1.958, "Ga#3": 1.958}, "principal_axes": [{"axis": "0.12 -0.12 0.99", "force_constant_eV/Å²": 27.2, "own_wavenumber_cm⁻¹": 727, "quartiles_cm⁻¹": [820, 820, 820]}, {"axis": "0.71 0.71 0.00", "force_constant_eV/Å²": 15.9, "own_wavenumber_cm⁻¹": 555, "quartiles_cm⁻¹": [580, 580, 580]}, {"axis": "0.70 -0.70 -0.17", "force_constant_eV/Å²": 2.69, "own_wavenumber_cm⁻¹": 228, "quartiles_cm⁻¹": [190, 220, 220]}]}], "bonds_by_method_with_64_sites_and_one_k_point_Å": {"N#1–Si#2": {"r²SCAN": 1.727, "HSE06": 1.725, "PBEsol": 1.742, "RPBE": 1.743}}, "host_crystal": {"primitive_cell_Å": ["2.7260 -2.7260 0.0000", "-2.7260 0.0000 -2.7260", "2.7260 2.7260 0.0000"], "supercell_matrices": {"64 sites": [[-2, -4, -2], [-2, 0, 2], [-2, 0, -2]]}}, "run_times": ["r²SCAN relaxation, force constants and local modes, in VASP, in the small cell, on a 2×2×2 k-mesh (64 atoms): 7,934 s on 32 vCPUs (Intel Xeon).", "r²SCAN relaxation and displacements, in VASP, in the small cell (64 atoms): 1,040 s on 16 vCPUs (Intel Xeon).", "HSE06 relaxation and displacements, in VASP, in the small cell (64 atoms): 2,003 s on 32 vCPUs (AMD EPYC).", "PBEsol relaxation and displacements, in VASP, in the small cell (64 atoms): 408 s on 16 vCPUs (Intel Xeon).", "RPBE relaxation and displacements, in VASP, in the small cell (64 atoms): 375 s on 16 vCPUs (AMD EPYC).", "r²SCAN single point at another spin, in VASP, in the small cell (64 atoms): 251 s on 16 vCPUs (Intel Xeon)."]}